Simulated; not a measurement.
{"material": "amorphous As₃₉Ge₇Si₆S₄₈", "family": "chalcogenide glasses", "design": {"Ge": 7, "As": 39, "Sb": 0, "Si": 6, "Ga": 0, "chalcogens": {"S": 100}}, "nominal_atomic_percent": {"As": 39, "Ge": 7, "Si": 6, "S": 48.0}, "method": "One small cell of this glass, which a learned potential quenched from the melt. r²SCAN-D3 in the DFT code relaxed the atoms without spin, in a cell whose volume the potential had set, and HSE06 was run on the result. A gap lies between a cell's highest filled and lowest empty levels at Γ. The gap without tail states leaves about four orbitals per hundred atoms out of each band. The formation energy is from the elements' crystals, with no correction. The quench is many orders of magnitude faster than any real melt's, and the glass has no hydrogen or pores, so a deposited film may be denser or lighter. This composition may crystallise or unmix when it is really melted. In tests r²SCAN-D3 lowered the potential's resting cells by 20 to 75 meV/atom, so the potential's structures are approximate.", "check_against_measurements": "None of these values has been checked against measurements.", "atoms_in_the_cell": {"As": 32, "Ge": 5, "S": 39, "Si": 5}, "shows_crystalline_order": false, "formation_energy_ev_per_atom": -0.162, "r2scan_gap_ev": 0.994, "r2scan_gap_without_tail_states_ev": 1.848, "hse06_gap_ev": 1.491, "hse06_gap_without_tail_states_ev": 2.357, "relaxation": {"converged": true, "steps": 32, "energy_change_ev": -3.629, "largest_force_left_ev_per_angstrom": 0.035}, "structure_from_the_learned_potential": {"cubic_cell_side_angstrom": 13.168, "positions_angstrom": {"As": [[3.3, 8.059, 0.377], [9.116, 8.835, 8.948], [2.164, 4.391, 3.508], [6.291, 0.947, 2.093], [8.769, 1.461, 7.547], [0.569, 4.381, 5.419], [6.924, 9.634, 9.916], [8.621, 4.879, 1.955], [9.873, 12.373, 3.605], [2.613, 0.013, 8.562], [11.813, 7.288, 7.404], [0.096, 2.091, 8.354], [12.748, 12.283, 6.26], [2.464, 4.837, 6.962], [2.923, 10.587, 10.98], [0.184, 6.811, 5.154], [10.651, 10.617, 5.256], [1.879, 6.816, 3.142], [3.708, 7.252, 4.75], [0.395, 0.001, 9.713], [7.213, 1.192, 5.592], [2.114, 7.261, 6.644], [1.402, 3.543, 9.886], [7.67, 11.988, 4.893], [6.12, 6.861, 0.785], [7.828, 12.913, 11.46], [4.813, 11.965, 5.439], [0.459, 2.541, 11.985], [8.675, 2.521, 2.818], [3.546, 2.258, 10.089], [4.05, 4.802, 5.061], [7.292, 11.999, 9.205]], "Ge": [[10.163, 4.103, 6.784], [11.663, 7.516, 1.014], [9.79, 7.265, 6.023], [2.527, 10.889, 7.586], [11.385, 10.777, 0.932]], "S": [[2.696, 0.282, 13.078], [9.454, 7.358, 10.631], [9.812, 5.295, 4.944], [5.954, 2.191, 0.245], [9.493, 1.618, 0.953], [1.11, 10.334, 12.345], [11.031, 10.215, 11.941], [8.375, 1.905, 10.937], [1.493, 4.113, 0.126], [1.927, 9.525, 9.233], [8.281, 3.661, 7.892], [1.136, 10.69, 5.843], [4.196, 1.196, 2.994], [6.52, 5.474, 2.567], [12.248, 11.832, 8.413], [5.02, 8.587, 1.773], [4.163, 5.959, 0.134], [11.655, 5.157, 8.127], [4.182, 8.82, 11.584], [5.715, 12.041, 1.255], [12.572, 9.247, 2.082], [8.934, 11.277, 6.644], [9.663, 8.679, 4.322], [4.824, 3.184, 8.726], [4.649, 10.365, 6.997], [9.455, 7.88, 0.855], [5.335, 0.584, 6.732], [7.528, 9.904, 12.108], [11.945, 5.476, 1.93], [8.097, 7.414, 7.47], [2.359, 11.333, 2.356], [5.747, 12.855, 10.61], [12.804, 7.055, 12.317], [8.297, 4.658, 12.866], [10.62, 1.961, 6.258], [9.34, 11.175, 1.791], [11.698, 3.729, 11.946], [1.758, 1.349, 6.95], [12.55, 12.706, 0.925]], "Si": [[1.34, 11.934, 0.566], [8.005, 2.567, 12.91], [9.399, 8.86, 12.14], [12.783, 5.097, 13.157], [3.767, 12.772, 1.649]]}}, "structure_relaxed_by_dft": {"cubic_cell_side_angstrom": 13.168, "positions_angstrom": {"As": [[4.185, 9.661, 1.122], [9.298, 8.784, 8.671], [2.252, 4.177, 3.337], [6.675, 1.135, 2.204], [9.107, 1.165, 7.131], [0.383, 4.538, 4.982], [7.128, 9.525, 9.69], [7.814, 5.084, 1.646], [9.749, 12.179, 3.588], [2.61, 0.056, 8.207], [11.916, 7.159, 7.085], [12.838, 1.85, 8.767], [12.819, 12.143, 6.463], [2.177, 4.629, 6.731], [2.88, 10.923, 11.319], [0.171, 7.026, 5.073], [10.627, 10.239, 4.962], [2.231, 6.602, 2.852], [3.958, 6.986, 4.609], [0.22, 13.067, 9.964], [7.325, 0.891, 5.388], [2.237, 7.118, 6.461], [1.246, 3.438, 9.736], [7.668, 11.659, 4.87], [5.255, 6.65, 0.454], [7.961, 12.65, 11.519], [4.184, 12.634, 6.172], [0.384, 2.51, 11.902], [8.256, 2.944, 2.885], [3.467, 2.278, 10.056], [4.056, 4.52, 5.036], [7.563, 11.947, 9.207]], "Ge": [[10.142, 3.971, 6.497], [11.809, 7.575, 0.982], [9.79, 7.166, 5.831], [2.521, 10.779, 8.012], [11.267, 10.901, 0.838]], "S": [[2.656, 0.424, 0.204], [10.022, 7.394, 10.332], [9.567, 5.231, 4.769], [6.234, 1.783, 0.077], [9.508, 1.956, 1.304], [1.37, 10.369, 12.94], [11.127, 10.312, 11.861], [8.902, 1.548, 11.029], [1.529, 4.035, 0.03], [1.94, 9.542, 9.74], [8.452, 3.264, 7.743], [1.137, 10.455, 6.275], [4.542, 1.434, 3.035], [5.558, 4.936, 1.879], [12.022, 11.922, 8.573], [5.974, 8.424, 1.718], [3.044, 6.918, 0.763], [11.576, 5.058, 7.837], [4.484, 9.503, 12.018], [5.362, 11.632, 1.576], [12.439, 9.415, 2.091], [9.184, 11.102, 6.508], [9.418, 8.538, 4.114], [4.682, 3.682, 9.174], [4.612, 10.624, 7.252], [9.634, 7.747, 0.605], [5.715, 0.874, 6.979], [7.644, 9.424, 11.881], [12.086, 5.585, 1.939], [8.181, 7.298, 7.383], [2.09, 11.952, 2.92], [5.952, 12.766, 10.528], [12.996, 7.106, 12.337], [8.236, 4.578, 12.643], [10.764, 1.968, 5.737], [9.218, 11.206, 1.632], [11.678, 3.803, 11.999], [1.035, 0.833, 6.762], [12.402, 12.822, 1.036]], "Si": [[1.267, 12.153, 0.943], [8.219, 2.459, 12.813], [9.648, 8.74, 11.907], [12.888, 5.122, 13.143], [3.747, 12.937, 1.976]]}}, "run_times": ["a learned potential's quench at 0.5 K/ps in LAMMPS, 4 melts to a run, 4 runs (400 atoms): 5,523 to 6,563 s each on 4 vCPUs (AMD EPYC).", "a learned potential's quench of 6 small cells in LAMMPS (82 atoms): 265 s on 4 vCPUs (AMD EPYC).", "r²SCAN-D3 relaxation, 6 runs (81 to 83 atoms): 211 to 377 s each on 16 vCPUs (Intel Xeon).", "r²SCAN-D3 single point, 6 runs (81 to 83 atoms): 10 to 21 s each on 16 vCPUs (Intel Xeon).", "HSE06 single point, 6 runs (81 to 83 atoms): 28 to 64 s each on 16 vCPUs (Intel Xeon)."]}